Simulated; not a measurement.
{"formula": "K3Rh2Cl9", "space_group": "P6_3/mmc", "property": "Bader charges", "method": {"name": "r²SCAN+rVV10, with Bader's analysis of the density", "program": "our DFT code", "known_error": "In our tests on over 100 crystals, our DFT code's and VASP's mean charges of an element differed by 0.01 e in the median, and by about 0.3 e at most, in perchlorates, where our DFT code's match a calculation with all the electrons."}, "notes": ["A Bader charge is not an oxidation state: in a salt it's usually smaller, and in an alloy it also counts how the atoms share the space.", "Our own script averages the atoms' charges, and gives any maximum of the density on a bond between two like atoms of a non-metal or metalloid to those atoms.", "The remaining notes are on the crystal's structure and ground state.", "In our tests on compounds of Rh, Ir, Pd, Pt or Au with oxygen or a halogen, the gap in r²SCAN+rVV10 was typically 30 to 50% narrower than HSE06's, which may itself be too wide."], "structure": {"cell": {"a": 6.757, "c": 17.454}, "sites": [["K", "2b", 0, 0, 0.25], ["K", "4f", "1/3", "2/3", 0.0635], ["Rh", "4f", "1/3", "2/3", 0.6629], ["Cl", "6h", 0.5075, 0.015, 0.25], ["Cl", "12k", 0.1714, 0.3428, 0.5884]], "relaxed_in": "r²SCAN+rVV10", "starting_structure": "a guess, made by putting other elements into another crystal's structure, and relaxing or resizing it with learned potentials"}, "values": {"mean_charges_e": {"K": 0.88, "Rh": 0.98, "Cl": -0.51}, "mean_basin_volumes_Å3": {"K": 21.6, "Rh": 13.1, "Cl": 28.2}}, "ground_state": {"method": "r²SCAN+rVV10", "program": "our DFT code", "energy_above_hull_meV_per_atom": 2, "magnetic_order": "none"}, "notes_on_the_results": {"notes": ["The remaining notes are on the crystal's structure and ground state.", "The crystal's relaxation began in space group P6_3/m with 28 atoms in the primitive cell, and ended within 0.03 Å of the higher symmetry of space group P6_3/mmc."]}, "run_times": {"this_property": ["Our DFT code, r²SCAN+rVV10 single point with Bader charges (28 atoms, 108 k-points): 29 s on 16 vCPUs (Intel Xeon)."]}}